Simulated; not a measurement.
{"property": "local vibrational modes of a defect", "host": "bixbyite Y₂O₃", "formula": "Y2O3", "defect": "an interstitial H paired with an interstitial O", "symbol": "H_i–O_i", "charge": "-1", "space_group_of_the_host": "Ia-3", "series": ["Local modes of an interstitial H paired with another defect, in bixbyite Y₂O₃", "Local modes of H_i–O_i in bixbyite Y₂O₃, by charge", "Local modes of H_i–O_i(-1) across hosts"], "method": "Every value is calculated by DFT, and not measured, in the plane-wave PAW program VASP 6.6.1, and is in the meta-GGA r²SCAN unless it's under another method's name. The cell has 80 sites, on the lattice of r²SCAN in our DFT code, with one mean-value k-point, a cutoff of 500 eV and the PAW files H_GW, O_GW_new and Y_sv. Its charge has a uniform background, and its forces no correction for that. Each run began with a rough one in PBEsol, from neutral atoms, whose mismatch in charge can set off a BRMIX warning there. The form and spin that it starts from were the lowest at this charge in HSE06, in a search of many sites, shapes and spins in our DFT code, on an earlier build, in which this charge is stable for some Fermi levels. That leaves out states whose carrier spreads into the host's bands. Such a search misses a lower form in about 4% of cases. r²SCAN relaxed that start, and moved each light atom (H#2 and O#1) by ±0.02 Å along three axes. The other force constants began as the perfect supercell's in r²SCAN, with guessed springs for new bonds. Those that a local mode needs were then calculated, by further moves along it, until at least 95% of it lay along calculated moves. That analysis is by our own code. To compare methods, the screened hybrid HSE06 and the GGAs PBEsol and RPBE were each set to relax the defect in that cell, and to move it there along the highest of those modes, up to three (only the highest of a degenerate set), allowing for a small change in their shape. All keep that one lattice. Each method's own would change its values. A stretch's anharmonic levels solve Schrödinger's equation on r²SCAN's curve along that mode alone. That leaves out its coupling to bends, rotation and the neighbours' own motion, which matters most for H between two atoms or in a strong hydrogen bond. There is no dispersion term, spin–orbit coupling, temperature or zero-point expansion of the lattice.", "lab_check": "For modes of H, r²SCAN passed a check against 43 measured lines, mostly stretches, in Si, Ge, III–V and II–VI compounds and oxides. Taking the anharmonic fundamental where one is given, it was 3.3% off on average and 12% at worst, and its changes between defects in one host were 15% off, with the right sign in all 61 that were over 3%. Ten of those stretches have only a harmonic value, which was 5% too high on average. With the same anharmonic shifts, HSE06 was about 4% off (mostly too high), PBEsol 6% (mostly too low) and RPBE 3%. For modes of heavier atoms, r²SCAN passed a check against 45 measured lines in semiconductors, with none in an oxide. It found no mode for one. Its harmonic values of the rest were 2.0% off on average and 9% at worst, and its changes between defects in one host were 8% off, with the right sign in 269 of the 270 that were over 3%. HSE06 was about 2% off, and PBEsol and RPBE 3 to 4% too low. Over both H and heavier atoms, 45 isotope shifts were 4.6% off. Most of the measured lines were read in abstracts, reviews and tables, and no mode in a gap of the host's bands was among them.", "known_error": "In 95 defects in oxides, nitrides and other crystals with wide gaps, a cell of about twice this size changed local modes by 0.5% on average and 2.6% at most, but for one that relaxed otherwise. A 2×2×2 k-mesh changed those of about 120 defects by 0.2% on average and 3% at most. Harder PAW files at 950 eV changed 115 defects' modes by 0.5% on average and 7% at most. Moving every atom changed three defects' by at most 0.2%. A mode near a band's edge can count as local in one cell and not in another, and one can be missed if it's weakly localised, above all in a gap, or if it lies mostly on a displaced neighbour. Under 1,000 cm⁻¹ HSE06's values, which come from its forces, are now and then rough. ", "definitions": "A local mode here lies outside the perfect crystal's phonon bands (over 1% above their top, or in a gap and 2.5% clear of them), and has at least 30% of its kinetic energy on the light atoms and their neighbours. The defect's other atoms may have modes of their own, which are given apart, and only where they were calculated and lie over 2% above the bands. The point group is that of the atoms within about 3 Å of the defect, to 0.05 Å. Modes that it makes degenerate are given as one, at their mean, since the cell's shape and its k-points can split them, and can lower the point group too. Wavenumbers are harmonic unless they're called anharmonic, and are for each element's commonest isotope. Whether a mode shows in infrared absorption or Raman scattering isn't calculated. A light atom's force constants and own wavenumbers are with every other atom held, along its three principal axes, and aren't lines of a spectrum. Its quartiles are those of the wavenumbers among which its kinetic energy along that axis is shared once all atoms move. Inside the host's bands these are rough, since they rest mostly on the perfect crystal's force constants, and are no sharp lines. A small v is a vacancy.", "structure_in_r²SCAN": {"shape": "One O lies between the sites, with 1 H at 1.00 Å, 4 Y at 2.30 to 2.42 Å and 6 O at 2.44 to 2.68 Å. One H lies between the sites, with 1 O at 1.00 Å. Those two atoms are 1.00 Å apart.", "point_group": "C1", "atoms_Å": {"O#1": "0.000 0.000 0.000", "H#2": "0.924 -0.179 -0.348", "O#3": "2.397 -0.042 -0.478", "Y#4": "1.040 1.656 -1.410", "Y#5": "1.433 -1.461 1.301", "Y#6": "-1.385 -1.304 -1.292", "Y#7": "-1.379 1.122 1.496", "O#8": "0.034 0.015 -2.612", "O#9": "-0.562 2.575 -0.025", "O#10": "-0.101 -2.633 0.146", "O#11": "-0.097 -0.496 2.594", "O#12": "-2.682 0.097 -0.012", "O#13": "-5.458 -0.397 0.089", "O#14": "-0.491 0.072 5.274"}, "largest_force_left_eV/Å": 0.007}, "electrons_in_r²SCAN": {"net_spin_μB": 0, "least_gap_within_one_spin_at_the_k_point_eV": 4.82, "energies_of_other_net_spins_above_it_unrelaxed_eV": {"2 μB": 4.95}}, "top_of_the_host's_phonon_bands_in_r²SCAN": "619 cm⁻¹, from the force constants of a perfect cell of 160 sites. Those lack the long-range field of the longest longitudinal optical waves, which may lie higher, or in a gap. Without that field a gap among the optical bands can also close, and a mode in it then isn't listed.", "local_modes": [{"r²SCAN_wavenumber_cm⁻¹": 2781, "degeneracy": 1, "lies": "349% above the host's phonon bands", "motion": "It mainly stretches O#1–H#2.", "shares_of_its_kinetic_energy": {"H#2": 0.92, "O#1": 0.07}, "moves_for_a_longest_of_1": {"O#1": "-0.07 0.01 0.03", "H#2": "0.89 -0.23 -0.39"}, "changes_of_bonds_with_those_moves": {"O#1–H#2": 1.07, "H#2–Y#6": 0.53}, "direction_of_H#2's_move": "25° from a ⟨110⟩ direction", "isotopes_in_r²SCAN": [{"change": "D in place of H at H#2", "wavenumber_cm⁻¹": 2042, "shift_cm⁻¹": -738.4, "ratio_of_H's_to_D's": 1.362}, {"change": "¹⁸O in place of ¹⁶O at O#1", "wavenumber_cm⁻¹": 2769, "shift_cm⁻¹": -11.6}], "anharmonic_in_r²SCAN": {"fundamental_cm⁻¹": "not given, as the stretch pulls on the neighbours too hard for one coordinate to describe it, which makes its harmonic value rough too", "change_in_O#1–H#2_in_Å_and_energy_in_eV": ["-0.287 3.019", "-0.143 0.450", "0.000 0.000", "0.143 0.171", "0.287 0.412", "0.430 0.561", "0.574 0.668", "0.717 0.919"]}, "by_method_cm⁻¹": {"r²SCAN": 2781, "HSE06": 2864, "PBEsol": 2331, "RPBE": 2600}, "methods'_range_as_%_of_their_mean": 20.2}, {"r²SCAN_wavenumber_cm⁻¹": 1684, "degeneracy": 1, "lies": "172% above the host's phonon bands", "motion": "H#2 moves across its bond to O#1: a bend, or wag.", "shares_of_its_kinetic_energy": {"H#2": 0.99}, "moves_for_a_longest_of_1": {"H#2": "0.09 -0.76 0.64"}, "changes_of_bonds_with_those_moves": {"H#2–Y#4": 0.98, "H#2–Y#5": -0.97}, "direction_of_H#2's_move": "7° from a ⟨110⟩ direction", "isotopes_in_r²SCAN": [{"change": "D in place of H at H#2", "wavenumber_cm⁻¹": 1195, "shift_cm⁻¹": -488.8, "ratio_of_H's_to_D's": 1.409}], "by_method_cm⁻¹": {"r²SCAN": 1684, "HSE06": 1698, "PBEsol": 1709, "RPBE": 1656}, "methods'_range_as_%_of_their_mean": 3.2}, {"r²SCAN_wavenumber_cm⁻¹": 772, "degeneracy": 1, "lies": "25% above the host's phonon bands", "motion": "H#2 moves across its bond to O#1: a bend, or wag.", "shares_of_its_kinetic_energy": {"H#2": 0.79, "O#1": 0.09, "O#3": 0.06}, "moves_for_a_longest_of_1": {"O#1": "-0.04 -0.05 -0.05", "H#2": "0.42 0.61 0.67", "O#3": "0.03 -0.04 -0.04"}, "changes_of_bonds_with_those_moves": {"H#2–Y#4": -0.22, "H#2–Y#5": -0.26, "H#2–Y#6": 0.84}, "direction_of_H#2's_move": "10° from a ⟨111⟩ direction", "isotopes_in_r²SCAN": [{"change": "D in place of H at H#2", "no_value": "It then mixes with other modes, or no longer counts as local."}, {"change": "¹⁸O in place of ¹⁶O at O#1", "wavenumber_cm⁻¹": 769, "shift_cm⁻¹": -3.9}, {"change": "¹⁸O in place of ¹⁶O at O#3", "wavenumber_cm⁻¹": 770, "shift_cm⁻¹": -2.3}], "by_method_cm⁻¹": {"r²SCAN": 772, "HSE06": 794, "PBEsol": 828, "RPBE": 786}, "methods'_range_as_%_of_their_mean": 6.9}, {"r²SCAN_wavenumber_cm⁻¹": 639, "degeneracy": 1, "lies": "3% above the host's phonon bands, but so near them that the longest longitudinal optical waves, which the cell lacks, may reach it", "shares_of_its_kinetic_energy": {"O#3": 0.43, "O#1": 0.11, "O#13": 0.07, "O#8": 0.04}, "moves_for_a_longest_of_1": {"O#1": "-0.44 0.03 0.23", "H#2": "-0.75 -0.27 -0.10", "O#3": "0.93 -0.35 -0.14", "O#8": "0.00 -0.14 -0.26", "O#9": "-0.05 -0.06 0.07", "O#10": "0.03 -0.11 -0.03", "O#12": "-0.06 0.02 -0.06", "O#13": "-0.36 0.03 -0.20"}, "changes_of_bonds_with_those_moves": {"O#1–H#2": -0.12, "H#2–Y#4": 0.23, "H#2–Y#6": -0.81, "O#1–Y#6": -0.16, "O#1–Y#7": -0.45, "O#1–Y#4": 0.3, "O#1–Y#5": 0.13, "O#1–O#3": 1.42, "O#1–O#8": 0.5, "O#1–O#9": -0.17, "O#1–O#10": 0.11, "O#1–O#11": -0.23, "O#1–O#12": -0.38}, "isotopes_in_r²SCAN": [{"change": "¹⁸O in place of ¹⁶O at O#1", "wavenumber_cm⁻¹": 636, "shift_cm⁻¹": -3.4}, {"change": "¹⁸O in place of ¹⁶O at O#3", "wavenumber_cm⁻¹": 627, "shift_cm⁻¹": -12.2}]}, {"r²SCAN_wavenumber_cm⁻¹": 628, "degeneracy": 1, "lies": "2% above the host's phonon bands, but so near them that the longest longitudinal optical waves, which the cell lacks, may reach it", "motion": "It's mostly a motion of other atoms, with under a tenth of its kinetic energy on H#2 and O#1.", "shares_of_its_kinetic_energy": {"O#11": 0.21, "O#14": 0.13, "O#9": 0.11, "O#12": 0.03}, "moves_for_a_longest_of_1": {"O#1": "-0.07 0.17 -0.02", "H#2": "-0.20 -0.08 -0.11", "O#3": "-0.06 0.03 0.00", "Y#5": "0.04 -0.01 -0.05", "Y#7": "0.01 0.03 -0.07", "O#8": "0.11 -0.25 -0.09", "O#9": "0.07 -0.53 0.47", "O#10": "-0.10 -0.16 0.01", "O#11": "-0.61 -0.01 0.80", "O#12": "0.15 -0.06 0.31", "O#13": "0.14 -0.09 0.15", "O#14": "0.13 -0.40 -0.67"}, "changes_of_bonds_with_those_moves": {"H#2–Y#6": -0.24, "O#1–Y#7": -0.15, "O#1–Y#5": 0.16, "O#1–O#9": -0.72, "O#1–O#10": 0.34, "O#1–O#11": 0.85, "O#1–O#12": -0.23}}], "light_atoms_in_r²SCAN": [{"atom": "H#2", "neighbours_Å": {"O#1": 1.004, "Y#4": 2.123, "Y#5": 2.149, "Y#6": 2.737}, "nearest_N_O_or_F_that_it_faces": "O#3, at 1.48 Å from it and 2.44 Å from O#1, with an angle of 158° at the H", "principal_axes": [{"axis": "-0.89 0.23 0.39", "force_constant_eV/Å²": 26.5, "own_wavenumber_cm⁻¹": 2675, "quartiles_cm⁻¹": [2780, 2780, 2780]}, {"axis": "0.08 -0.76 0.64", "force_constant_eV/Å²": 10.4, "own_wavenumber_cm⁻¹": 1679, "quartiles_cm⁻¹": [1680, 1680, 1680]}, {"axis": "0.44 0.61 0.66", "force_constant_eV/Å²": 1.89, "own_wavenumber_cm⁻¹": 715, "quartiles_cm⁻¹": [770, 770, 770]}], "harmonic_zero_point_energy_saved_by_D_meV": 90}, {"atom": "O#1", "neighbours_Å": {"H#2": 1.004, "Y#6": 2.3, "Y#7": 2.324, "Y#4": 2.411, "Y#5": 2.425, "O#3": 2.444, "O#8": 2.613, "O#9": 2.636, "O#10": 2.639, "O#11": 2.643, "O#12": 2.684}, "principal_axes": [{"axis": "-0.91 0.19 0.37", "force_constant_eV/Å²": 44.1, "own_wavenumber_cm⁻¹": 866, "quartiles_cm⁻¹": [290, 410, 570]}, {"axis": "0.39 0.66 0.63", "force_constant_eV/Å²": 10.2, "own_wavenumber_cm⁻¹": 417, "quartiles_cm⁻¹": [290, 330, 450]}, {"axis": "0.13 -0.72 0.68", "force_constant_eV/Å²": 8.99, "own_wavenumber_cm⁻¹": 391, "quartiles_cm⁻¹": [280, 320, 450]}]}], "bonds_by_method_Å": {"H#2···O#3": {"r²SCAN": 1.484, "HSE06": 1.48, "PBEsol": 1.41, "RPBE": 1.461}, "O#1–H#2": {"r²SCAN": 1.004, "HSE06": 0.999, "PBEsol": 1.042, "RPBE": 1.018}}, "host_crystal": {"primitive_cell_Å": ["5.3045 5.3045 5.3045", "5.3045 -5.3045 -5.3045", "-5.3045 5.3045 -5.3045"], "supercell_matrices": {"80 sites": [[1, 0, 1], [0, 1, 1], [-1, -1, 0]]}}, "run_times": ["r²SCAN relaxation, force constants and local modes, in VASP, in the small cell (82 atoms): 6,943 s on 16 vCPUs (Intel Xeon).", "HSE06 relaxation and displacements, in VASP, in the small cell (82 atoms): 2,401 s on 32 vCPUs (AMD EPYC).", "PBEsol relaxation and displacements, in VASP, in the small cell (82 atoms): 726 s on 16 vCPUs (Intel Xeon).", "RPBE relaxation and displacements, in VASP, in the small cell (82 atoms): 591 s on 16 vCPUs (Intel Xeon).", "r²SCAN single point at another spin, in VASP, in the small cell (82 atoms): 414 s on 16 vCPUs (AMD EPYC)."]}